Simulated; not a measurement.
{"series": "Adsorption of the hydrides of group 16 on α-cristobalite SiO₂(101) with 2.4 OSiMe₃ and 2.4 OH per nm², beyond DFT", "what_changes": "the element", "about": "These values are gathered from the members' own records, and the series may have further members that aren't given here. A pair of members is compared in the methods that have both. The methods disagree on it if two put it in opposite orders, each by more than any stated margin, and it's otherwise too close to tell if one is within that margin. Signs are counted likewise. A percentage is null where the mean size is within the margin. Agreement between methods doesn't show that they're right.", "quantities": [{"quantity": "adsorption energy, in eV", "methods_and_checks": ["Plane-wave PAW DFT, with one adsorbate in a periodic slab's cell. A learned potential proposed the poses, r²SCAN+rVV10 relaxed the best, and the other functionals took its lowest structure, which they relaxed again on metals and left as it was elsewhere, so another form may be lower in them. Each value is for the lowest structure found in which the adsorbate stays whole, counted from the clean slab and the free adsorbate, and is negative for binding. A member that reacted in every start, or in effect in its lowest structure, is missing. Reactions weren't searched for and no barrier was calculated, so a member with no remark on a lower product may be only metastable too. Members can also differ in their cell, as each one's coverage shows, and unlike surfaces in their slab's thickness and in how fully they're ended. The methods beyond DFT are single points on r²SCAN+rVV10's structures. The RPA takes the whole slab and PBEsol's orbitals, and rSE adds renormalised single excitations. A CCSD(T)-corrected value is RPA+rSE's on the slab, or failing that r²SCAN+rVV10's, plus CCSD(T)'s difference from it on a capped cluster."], "members": [{"member": "H2O", "note": "0.6 per nm²; hydrogen-bonded, reaching below the outermost atoms; in r²SCAN+rVV10 its class is unchecked against measurements; in CCSD(T) its class is unchecked against measurements", "CCSD(T)-corrected": -0.71, "RPA+rSE": -0.76, "RPA": -0.6, "r²SCAN+rVV10": -0.82, "rev-vdW-DF2": -0.74, "RPBE-D3": -0.63, "HSE06-D3": -0.74, "ωB97M-V": -0.75}, {"member": "H2S", "note": "0.6 per nm²; hydrogen-bonded, reaching below the outermost atoms; in r²SCAN+rVV10 its class is unchecked against measurements; in CCSD(T) its class is unchecked against measurements", "CCSD(T)-corrected": -0.42, "RPA+rSE": -0.44, "RPA": -0.32, "r²SCAN+rVV10": -0.48, "rev-vdW-DF2": -0.45, "RPBE-D3": -0.43, "HSE06-D3": -0.52, "ωB97M-V": -0.46}], "agreement": {"margin": 0.05, "all methods": {"on_each_member's_sign": {"agree": 2, "disagree": 0}, "on_each_pair's_order": {"agree": 1, "disagree": 0}}, "RPA+rSE against CCSD(T)-corrected": {"on_each_member's_sign": {"agree": 2, "disagree": 0}, "on_each_pair's_order": {"agree": 1, "disagree": 0}, "mean_difference": -0.035, "mean_absolute_difference_as_percent_of_the_mean_size": 6.2, "mean_absolute_difference_in_changes_between_members_as_percent_of_their_mean_size": 10.3}, "RPA against CCSD(T)-corrected": {"on_each_member's_sign": {"agree": 2, "disagree": 0}, "on_each_pair's_order": {"agree": 1, "disagree": 0}, "mean_difference": 0.105, "mean_absolute_difference_as_percent_of_the_mean_size": 18.6, "mean_absolute_difference_in_changes_between_members_as_percent_of_their_mean_size": 3.4}, "r²SCAN+rVV10 against CCSD(T)-corrected": {"on_each_member's_sign": {"agree": 2, "disagree": 0}, "on_each_pair's_order": {"agree": 1, "disagree": 0}, "mean_difference": -0.085, "mean_absolute_difference_as_percent_of_the_mean_size": 15.0, "mean_absolute_difference_in_changes_between_members_as_percent_of_their_mean_size": 17.2}, "rev-vdW-DF2 against CCSD(T)-corrected": {"on_each_member's_sign": {"agree": 2, "disagree": 0}, "on_each_pair's_order": {"agree": 1, "disagree": 0}, "mean_difference": -0.03, "mean_absolute_difference_as_percent_of_the_mean_size": 5.3, "mean_absolute_difference_in_changes_between_members_as_percent_of_their_mean_size": 0.0}, "RPBE-D3 against CCSD(T)-corrected": {"on_each_member's_sign": {"agree": 2, "disagree": 0}, "on_each_pair's_order": {"agree": 1, "disagree": 0}, "mean_difference": 0.035, "mean_absolute_difference_as_percent_of_the_mean_size": 8.0, "mean_absolute_difference_in_changes_between_members_as_percent_of_their_mean_size": 31.0}, "HSE06-D3 against CCSD(T)-corrected": {"on_each_member's_sign": {"agree": 2, "disagree": 0}, "on_each_pair's_order": {"agree": 1, "disagree": 0}, "mean_difference": -0.065, "mean_absolute_difference_as_percent_of_the_mean_size": 11.5, "mean_absolute_difference_in_changes_between_members_as_percent_of_their_mean_size": 24.1}, "ωB97M-V against CCSD(T)-corrected": {"on_each_member's_sign": {"agree": 2, "disagree": 0}, "on_each_pair's_order": {"agree": 1, "disagree": 0}, "mean_difference": -0.04, "mean_absolute_difference_as_percent_of_the_mean_size": 7.1, "mean_absolute_difference_in_changes_between_members_as_percent_of_their_mean_size": 0.0}}}]}